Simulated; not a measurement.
{"formula": "Pt3Bi5Te", "space_group": "P2/m", "property": "Bader charges", "method": {"name": "r²SCAN+rVV10, with Bader's analysis of the density", "program": "our DFT code", "known_error": "In our tests on over 100 crystals, our DFT code's and VASP's mean charges of an element differed by 0.01 e in the median, and by about 0.3 e at most, in perchlorates, where our DFT code's match a calculation with all the electrons."}, "notes": ["Sites are numbered by element in the order of the structure's list, and are given only where an element's atoms differ by 0.05 e or more.", "A Bader charge is not an oxidation state: in a salt it's usually smaller, and in an alloy it also counts how the atoms share the space.", "Our own script averages the atoms' charges, and gives any maximum of the density on a bond between two like atoms of a non-metal or metalloid to those atoms.", "Electrons between the atoms, as in an electride, count as an atom's unless the density has a maximum there.", "The values leave out spin–orbit coupling."], "values": {"mean_charges_e": {"Pt": -0.79, "Bi": 0.46, "Te": 0.07}, "charges_of_unlike_sites_e": {"Pt1": -0.88, "Pt2": -0.87, "Pt3": -0.71, "Pt4": -0.79, "Bi1": 0.43, "Bi2": 0.4, "Bi3": 0.45, "Bi4": 0.46, "Bi5": 0.58}, "mean_basin_volumes_Å3": {"Pt": 23.9, "Bi": 27.3, "Te": 28.2}}, "structure": {"cell": {"a": 6.72, "b": 4.202, "c": 16.76, "beta": 90.87}, "sites": [["Pt", "1a", 0, 0, 0], ["Pt", "1h", 0.5, 0.5, 0.5], ["Pt", "2m", 0.0023, 0, 0.6712], ["Pt", "2n", 0.491, 0.5, 0.8305], ["Bi", "2m", 0.3607, 0, 0.5913], ["Bi", "2m", 0.3639, 0, 0.9272], ["Bi", "2m", 0.3701, 0, 0.2619], ["Bi", "2n", 0.1319, 0.5, 0.4251], ["Bi", "2n", 0.1414, 0.5, 0.0942], ["Te", "2n", 0.1293, 0.5, 0.7615]], "relaxed_in": "r²SCAN+rVV10", "starting_structure": "a guess, made by putting other elements into another crystal's structure, and relaxing or resizing it with learned potentials"}, "ground_state": {"method": "r²SCAN+rVV10", "program": "our DFT code", "energy_above_hull_meV_per_atom": 5, "magnetic_order": "none"}, "run_times": {"this_property": ["Our DFT code, r²SCAN+rVV10 single point with Bader charges (18 atoms, 192 k-points): 75 s on 16 vCPUs (Intel Xeon)."]}}